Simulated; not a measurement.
{"formula": "Ba12Cu6Al", "space_group": "Im-3", "property": "orbital make-up of the electronic states", "method": {"name": "r²SCAN, with Löwdin's projections of the states", "program": "our DFT code", "known_error": "In our tests on 61 crystals, our DFT code and VASP agreed within 0.05 eV on a centre and 1 point on a share nine times in ten, but another choice of orbitals often changes a share by 10 to 60% of itself, and typically moves a centre by 0.1 eV, or by 0.3 for an early metal's d and 0.7 for a metal's p."}, "notes": ["Our DFT code projects the states on free atoms' orbitals, made orthogonal by Löwdin's method, and our own script averages over energy, so counts and shares are approximate."], "caution": "The crystal's structure or ground state is in some doubt; see the notes after the results.", "structure": {"cell": {"a": 11.453}, "sites": [["Ba", "24g", 0, 0.182, 0.3027], ["Cu", "12e", 0.1061, 0, 0.5], ["Al", "2a", 0, 0, 0]], "relaxed_in": "r²SCAN", "starting_structure": "a guess, made by putting other elements into a known structure and scaling its cell"}, "values": {"filled_shells": null, "shares_at_the_fermi_level_percent": null}, "ground_state": {"method": "r²SCAN", "program": "our DFT code", "energy_above_hull_meV_per_atom": 70, "magnetic_order": "ferromagnetic"}, "notes_on_the_results": {"notes": ["A run for this analysis departs from the ground state's: a moment differs by 1.31 μB. So one of the two isn't converged, or they are in different states. For that reason its figures, which follow, don't count as the crystal's values. Filled states per atom, of the shells that this analysis covers, with their centre, and in brackets their mean energies around the 10% and the 90% mark: Ba 5p, 6.0 electrons at −14.36 eV (−14.64 to −14.16); Cu 3d, 9.9 electrons at −2.92 eV (−3.29 to −2.52); Al 3p, 3.5 electrons at −0.47 eV (−1.36 to −0.11). Energies are from the Fermi level, and states are counted down to −12 eV, or −17 for Ba 5p and Al 3p. A shell may have gaps between its marks, and a little weight in a distant band can pull either one far out.", "A run for this analysis departs from the ground state's: a moment differs by 1.31 μB. So one of the two isn't converged, or they are in different states. For that reason its figures, which follow, don't count as the crystal's values. States at the Fermi level, per eV and per atom of each element: Ba 5d 1.009, Cu 3d 0.048 and Al 3p 0.860. So the states there are 75% Ba 5d, 2% Cu 3d, 5% Al 3p and 18% in other orbitals. The d shell of Ba is wide enough to take in part of its neighbours' states, so its share can be too high. All the states, of both spins, per eV and atom: 0.854 at the Fermi level. Below it they average 1.249 over 0.3 eV and 0.666 over 1.5 eV, and above it 0.913 and 1.153. Within 1.5 eV of the Fermi level, and averaged over about 0.1 eV, that density is highest (1.41) at −0.15 eV. Unaveraged, it is under 0.002, as in a gap or a very light band, from about −1.77 to −1.42 eV.", "The remaining notes are on the crystal's structure and ground state.", "DFT often gives a metal weak moments that the real one lacks, so this one's may not be real."]}, "run_times": {"this_property": ["Our DFT code, r²SCAN single point with density of states, 4 runs (19 atoms, 8×8×8 k-mesh for the density of states, spin-polarised): from 89 s to 3.5 min (both of those: 5×5×5 k-mesh) on 16 vCPUs, summing to 9.8 min.", "Of these, the runs added for the analysis of the shells (methods run: r²SCAN) used 84 vCPU-minutes.", "Of these, the runs added for the analysis of the Fermi level (methods run: r²SCAN) used 72 vCPU-minutes.", "A calculation may also rest on runs that weren't added for it."]}}